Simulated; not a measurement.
{"reaction": "Zr(N(CH3)2)4 + cyclo[CH2SiH2CH2SiH2] → Zr(CH2SiH2CH2SiH2N(CH3)2)(N(CH3)2)3", "site": "cyclo[CH2SiH2CH2SiH2] stands for a carbosilane ring of two Si. The surface is a low-k SiOCH.", "what": "Exchange, which opens the ring. It breaks Zr–N and Si–C, and makes Zr–C and Si–N.", "about": "In area-selective deposition, unwanted growth often starts at a few sites or flaws of the surface that should stay bare. This is one first reaction at such a site, of a precursor, a fragment of one, an inhibitor, a co-reactant or a by-product. The second reactant is a small molecule that stands for one site of a surface, and its other groups only cap the bonds that would go on into the solid. It's free in the gas, so it lacks the solid's stiffness, crowding and neighbouring sites, and a cap that bends round and binds can set a value or a trend. Each molecule is taken as a monomer, though some dimerise, as many of Al's do. The entropies and rates are those of two free molecules, so they don't give a chance of sticking to a surface. The reaction was listed by rule, so the same pair may react faster in another way, and its molecules may never have been made. A complex may be held by a cap, and needn't be the lowest. Formulas show which atoms were joined at the start, and no multiple bonds.", "method": {"program": "PySCF 2.15.1, in Gaussian basis sets with density fitting. Elements beyond Kr have scalar-relativistic core potentials, and lighter ones no relativity.", "search": "The learned potential OrbMol-v2 searched each molecule's shapes, conformers and spins. It sought the path from random guesses with the bonds half made, and by drawing the free molecules together, and followed each saddle down on both sides. Isomers of one complex are taken to interconvert freely.", "structures": "The lowest few forms of each molecule and the lowest path's saddles were relaxed in ωB97X-D3(BJ), in def2-TZVP with def2-SVP on C and H. So were that path's intermediates, and the reactants' complex and the deepest one where the potential binds them by over 34 kJ/mol, in one whole spin. That functional also gave the harmonic vibrations (by finite differences), the dipoles, the Mayer bond orders and the Hirshfeld charges, whose free atoms are spherical, spin-restricted Hartree–Fock ones.", "energies": "Single points on those structures in def2-TZVPD, with no counterpoise correction. ωB97M-V is the main method, and each molecule has the spin that is lowest in it. Open shells are unrestricted, and so is a singlet saddle, pair's complex or molecule with a partly filled d shell, where ωB97X-D3(BJ) finds that lower. Those states were tested for stability only in that functional, from which the others start. The d⁰ molecules of Cr, Ru and Os were tested too, unless a doubt says otherwise, but are taken as open shells only where all four functionals prefer that by 8 kJ/mol or more, since exact exchange favours it. Other singlet molecules are restricted and untested. r²SCAN has no exact exchange, and usually puts barriers too low. Spin–orbit coupling is left out, but for the levels of free O, OH and halogen atoms, which are from separate first-order PBE0 runs in our DFT code.", "thermal_terms": "Ideal gases at 1 bar, of rigid rotors with unscaled harmonic vibrations, each in one conformer. The entropy of modes under about 100 cm⁻¹ is damped by Grimme's formula. All the methods share these terms.", "rates": "Transition-state theory from the free reactants over each saddle, with Eckart's tunnelling. That is in series with their meeting, as hard spheres 5 Å across, and with the products' parting, by detailed balance with such a meeting (or for a single product, with its falling apart at kT/h). They're forward rates, in the limit of high pressure, with any complex in a steady state. An error of 10 kJ/mol changes one eightfold at 300 °C. The shared entropies' error can be tenfold too, and isn't in the spread."}, "known_errors": ["Against measurements on small molecules, ωB97M-V missed three of our five marks. Its reaction enthalpies are off by 7 kJ/mol on average (8%) in 27 cases with no transition metal, which passed, and by 20 (24%) in 14 with one, which missed. Its 16 rates of abstraction are off threefold on average, which passed. Its 12 other rates are off twentyfold, and their changes between like cases by 106%, which missed. The worst are its only two of transition metals: Ti(NMe2)4 with NH3 is ten million times too slow, for no known reason, and Fe(CO)4 with H2, which changes spin, 20,000 times too fast. Its 20 activation energies are off by 7 kJ/mol (42%), which missed. In that order CCSD(T), which lacks that Ti case, is off by 6%, 16%, elevenfold, eightfold and 21%. Four more cases have no calculated rate. Nearly all the rates are of silanes and germanes, and none is of Mo, W, Ru, Rh or Ir, nor of an exchange between centres, a silylation, an addition to an oxo or a transfer of O.", "In 47 random cases with a rate, most of them small, a separate search from other random starts gave one over ten times higher in 1 (2%), by 300,000 times, and over ten times lower in 2.", "DFT refines only the potential's lowest saddle for a stage, unless that fails. ", "No site's model was checked against a measurement on a surface. So a small difference between two sites may be chance."], "molecules": {"Zr(N(CH3)2)4": {"spin": "singlet", "reacting_bonds": ["Zr–N 2.05 Å, order 0.90"], "charges_e": ["Zr +0.67"], "dipole_D": 0.02, "symmetry_number": 2}, "cyclo[CH2SiH2CH2SiH2]": {"spin": "singlet", "reacting_bonds": ["Si–C 1.89 Å, order 1.03"], "charges_e": ["Si +0.34"], "dipole_D": 0.4, "symmetry_number": 2}, "Zr(CH2SiH2CH2SiH2N(CH3)2)(N(CH3)2)3": {"spin": "singlet", "reacting_bonds": ["Zr–C 2.29 Å, order 0.91", "Si–N 1.77 Å, order 0.90"], "charges_e": ["Zr +0.61", "Si +0.37"], "dipole_D": 3.0, "symmetry_number": 1}}, "the_parted_bond_in_the_product": "Zr–N 2.60 Å, order 0.18", "reaction_enthalpy_at_298_K_kJ_mol": {"ωB97M-V": -88.0, "PW6B95-D3(BJ)": -81.4, "PBE0-D3(BJ)": -77.2, "r²SCAN-D4": -73.7, "range": "14.3 kJ/mol, 18% of their mean size", "signs": "agree"}, "of_which_zero_point_kJ_mol": 12.8, "reaction_entropy_at_298_K_J_mol_K": -213.4, "ωB97M-V_reaction_free_energy_at_1_bar_kJ_mol": {"100 °C": -9.0, "200 °C": 11.2, "300 °C": 31.0, "400 °C": 50.4}, "paths": [{"whole_spin": "singlet", "tries": 224, "path": "The lowest found. A lower one may exist.", "stages": [{"saddle_between": "the reactants' complex and the product, by descents on the potential, whose saddle is like this one", "imaginary_mode_cm-1": "148i", "enthalpy_over_the_free_reactants_at_298_K_kJ_mol": {"ωB97M-V": 19.5, "PW6B95-D3(BJ)": 12.0, "PBE0-D3(BJ)": 22.8, "r²SCAN-D4": 31.3, "range": "19.3 kJ/mol, 90% of their mean size", "signs": "agree"}, "of_which_zero_point_kJ_mol": 14.8, "entropy_at_298_K_J_mol_K": -229.5, "parting": ["Zr–N 2.33 Å, order 0.34", "Si–C 2.14 Å, order 0.66"], "forming": ["Zr–C 2.58 Å, order 0.33", "Si–N 1.89 Å, order 0.73"], "other_bonds_between_the_two": ["Zr–Si 2.85 Å, order 0.23", "Zr–H 2.32 Å, order 0.18"], "charge_on_the_first_reactants_atoms_e": 0.11, "structure_Å": "Zr 0.00 0.00 0.00; C -2.38 -2.09 0.37; H -3.44 -1.80 0.44; H -2.34 -3.11 -0.04; H -1.98 -2.12 1.39; N -1.62 -1.16 -0.46; C -2.17 -1.09 -1.80; H -1.59 -0.40 -2.43; H -2.17 -2.08 -2.30; H -3.22 -0.72 -1.79; C 0.82 2.22 -2.22; H 0.43 2.94 -1.48; H 0.24 2.36 -3.16; H 1.87 2.49 -2.44; N 0.71 0.86 -1.73; C 1.19 -0.10 -2.71; H 0.62 -0.04 -3.65; H 1.09 -1.13 -2.32; H 2.26 0.06 -2.95; C 1.19 -2.87 0.65; H 0.12 -3.09 0.74; H 1.61 -3.53 -0.13; H 1.68 -3.15 1.61; N 1.40 -1.47 0.33; C 2.80 -1.15 0.16; H 3.25 -1.75 -0.66; H 3.39 -1.35 1.07; H 2.93 -0.09 -0.10; C 1.67 0.63 2.72; H 1.77 1.22 3.64; H 2.67 0.48 2.28; H 1.26 -0.35 2.98; N 0.80 1.31 1.76; C 1.38 2.60 1.40; H 0.75 3.13 0.67; H 2.38 2.46 0.94; H 1.51 3.24 2.29; C -1.56 2.01 0.41; H -1.34 1.84 -0.66; H -1.34 3.08 0.57; Si -1.00 1.28 2.35; H -0.50 1.28 3.78; H -1.14 -0.20 2.02; C -2.76 1.92 2.73; H -3.25 1.38 3.55; H -2.69 2.99 3.01; Si -3.32 1.79 0.97; H -4.28 2.83 0.49; H -3.89 0.46 0.62"}]}], "rates": {"°C": [100, 200, 300, 400], "log10_rate_constant_cm3_per_molecule_and_s": {"ωB97M-V": [-21.0, -20.1, -19.5, -19.0], "PW6B95-D3(BJ)": [-20.0, -19.3, -18.8, -18.4], "PBE0-D3(BJ)": [-21.5, -20.5, -19.8, -19.2], "r²SCAN-D4": [-22.6, -21.4, -20.5, -19.9], "range": [2.6, 2.1, 1.7, 1.5]}, "ωB97M-V_log10_chance_per_collision": [-11.4, -10.6, -10.0, -9.5], "ωB97M-V_limited_at_300_°C_by": "a saddle", "ωB97M-V_tunnelling_factor_at_the_highest_saddle": [1.0, 1.0, 1.0, 1.0]}, "doubts": ["Some of these results are doubtful; see the notes after them."], "notes_on_the_results": {"doubts": ["In the product the new group has bent back and binds the metal again (Zr–N 2.60 Å, order 0.18), which lowers its enthalpy and entropy. A surface may not allow that, unless it's by a neighbouring group of the site itself.", "The highest saddle is also held by another of the model's groups (Zr–H 2.32 Å, order 0.18). Unless that is a neighbouring group of the site itself, a surface may not offer it, so the saddle may lie too low."]}, "run_times": ["search over shapes, conformers and spins, with the learned potential OrbMol-v2, 2 runs (37 to 49 atoms): 177 to 358 s each on 16 vCPUs (AMD EPYC).", "ωB97X-D3(BJ) relaxations and vibrations, and single points in four functionals, in PySCF (37 atoms): 5,723 s on 16 vCPUs (AMD EPYC).", "search over shapes, conformers and spins, with the learned potential OrbMol-v2 (12 atoms): 24 s on 4 vCPUs (AMD EPYC).", "ωB97X-D3(BJ) relaxations and vibrations, and single points in four functionals, in PySCF (12 atoms): 348 s on 4 vCPUs (AMD EPYC).", "ωB97X-D3(BJ) relaxations and vibrations, and single points in four functionals, in PySCF (49 atoms): 12,950 s on 32 vCPUs (AMD EPYC).", "search for a reaction's path, with the learned potential OrbMol-v2 (49 atoms): 6,422 s on 16 vCPUs (AMD EPYC).", "ωB97X-D3(BJ) saddle search and vibrations, and single points in four functionals, in PySCF (49 atoms): 11,280 s on 32 vCPUs (AMD EPYC).", "search for a reaction's path, with the learned potential OrbMol-v2 (49 atoms): 5,090 s on 32 vCPUs (AMD EPYC)."]}